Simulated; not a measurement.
{"material": "Fm-3m TaN(100) on I4/mmm K₂UO₄(001)", "family": "metals on semiconductors and insulators", "design": {"substrate": "K2UO4", "film": "TaN Fm-3m", "fit": 1}, "method": "One abrupt interface between two stoichiometric slabs in vacuum, at 0 K, with the film strained to the substrate. Indices are on the axes of each space group's standard setting. Each crystal was relaxed beforehand in r²SCAN+rVV10 in VASP. The learned potential PET-MAD ranked its faces and endings, and with D3 chose the arrangement, and but for magnetic metals and some other magnets set the film's thinning and inner displacements and each slab's far face, which DFT holds as they are. r²SCAN+rVV10 in our DFT code (PAW, 480 eV, dipole correction) relaxed up to 6 Å on each side of the interface, and the same atoms of each slab alone, for up to three pairs of endings. The values are those of the pair with the highest work of separation less the cost of its two cuts, which is the potential's less what the bare slabs gain in DFT. Band edges are those of the unstrained bulk crystals in HSE06, plus any spin–orbit shift from r²SCAN in VASP, lined up by the atoms' potentials in each slab's middle, and followed to the interface along any field there.", "check_against_measurements": {"summary": "The barriers were compared with published measurements on 249 pairs, whatever face was measured and with a pair's two barriers related by its measured gap, and were 0.45 eV off for electrons and 0.53 for holes (root mean square), with the largest misses on wide gaps. Their differences between two substrates under one metal beat predicting none, though for electrons only narrowly without the gaps of over 5 eV, but those between two metals on one substrate didn't: they were 0.44 eV off against 0.38, though 70% of those measured at 0.2 eV or more had the right sign. The works were compared with those of 62 pairs, mostly from liquid drops on ceramics or glass and then raised by 28% (the median by which the solid metals' calculated surface energies exceed their liquids' measured surface tensions), and were 0.76 J/m² too high on average, most of all on nitrides, SiC and diamond, and their differences were worse than predicting none (1.04 against 0.54 J/m²). The dipole is unchecked. Where two metals' barriers were calculated to differ by 0.65 eV or more, the measured difference was typically a third of that, so a ranking of metals is the calculation's, and may not hold in real contacts. The 25 electron barriers that were calculated at 0.6 eV or less, with 1.5 eV or more for holes, were 0.5 eV too low on average. About a fifth of the library was added after this comparison: most of its magnets, ordered alloys and semimetals, every crystal of over 24 atoms, and those with Pr, Nd or a noble gas. Eleven electron barriers with those metals, seven of them Cr's, were then 0.77 eV off, or 0.43 without Cr on BN, which was 2.2 eV too low. Three more were stopped unfinished.", "properties": {"electron barrier": {"bar": "missed, with an error in a change of substrate of 0.63 eV, against a bar of 0.40 and 1.31 for predicting no change", "least_change_taken_as_resolved": "0.65 eV"}, "hole barrier": {"bar": "missed, with an error in a change of substrate of 0.80 eV, against a bar of 0.40 and 1.71 for predicting no change", "least_change_taken_as_resolved": "0.8 eV"}}, "failed": {"a barrier's change between two metals on one substrate": "an error of 0.44 eV, against a bar of 0.40 and 0.38 for predicting no change", "work of separation": "an error in a change of 1.04 J/m², against a bar of 0.45 and 0.54 for predicting no change"}}, "known_limit": "Against measurements of liquid metals on crystals with a gap, this method's works of separation did worse than predicting no change. They are those of ideal, clean faces, and can be many times the measured ones, above all on diamond, SiC and nitrides.", "warnings": ["Nothing tests how far the two crystals would react in time, or whether this interface could be grown. Other faces, endings or oxygen contents can give very different values."], "substrate": {"formula": "K2UO4", "space_group": "I4/mmm", "lattice_lengths_A": [4.313, 4.313, 13.158], "face": "(001)", "cells_in_the_ending": 1, "outer_planes_before_relaxing": "KO, UO₂ at 2.0 Å", "on_the_relaxed_bare_face": "each element's outermost atom lies at a depth of 0.0 Å for K, 0.0 Å for O and 2.0 Å for U", "hse06_gap_eV": 3.28, "r2scan_rvv10_gap_without_spin_orbit_coupling_eV": 2.23, "spin_orbit_coupling_included": true, "bare_ionisation_energy_eV": 4.69, "bare_electron_affinity_eV": 1.41}, "film": {"formula": "TaN", "space_group": "Fm-3m", "lattice_lengths_A": [4.389, 4.389, 4.389], "face": "(100)", "cells_in_the_ending": 1, "outer_planes_before_relaxing": "TaN, TaN at 2.2 Å", "on_the_relaxed_bare_face": "each element's outermost atom lies at a depth of 0.0 Å for N and 0.4 Å for Ta", "note": "The lattice lengths are the unstrained crystal's, and the bare levels the strained film's.", "bare_work_function_eV": 3.12}, "fit": "2 cells of TaN(100) on 1 of K₂UO₄(001), with [010] along [010], in 18.6 Å² and 45 atoms; the film is strained by −1.7% and −1.7% in the plane and +1.1% along its normal", "values": {"electron_barrier_eV": 0.67, "hole_barrier_eV": 2.62, "work_of_separation_J_per_m2": 1.05, "shortest_distance_across_A": 1.97, "interface_dipole_eV": 1.05}, "standard_errors": {}, "definitions": {"electron_barrier_eV": "The substrate's conduction edge less the Fermi level.", "hole_barrier_eV": "The Fermi level less the substrate's valence edge.", "work_of_separation_J_per_m2": "The energy to part the interface into two relaxed slabs, with the film still strained.", "shortest_distance_across_A": "The shortest distance between an atom of the substrate and one of the film.", "interface_dipole_eV": "How far joining raises the film's levels against the substrate's, from where a common vacuum level puts them."}, "search": ["the learned potential PET-MAD, with D3's dispersion, relaxed 32 placings, and has a work of separation of 1.20 J/m² for this one", "K₂UO₄ ends, before relaxing and in one cell of its face, in KO, UO₂ at 2.0 Å", "TaN ends, before relaxing and in one cell of its face, in TaN, TaN at 2.2 Å"], "other_endings": [], "bonding": "shortest distance across 1.97 Å (Ta–O, the film's atom first); contacts within 1.17 times their covalent radii and 0.7 Å of both atoms' shortest: Ta–O 5.4 per nm² at 1.97 Å, Ta–K 5.4 per nm² at 2.98 Å, N–K 5.4 per nm² at 3.19 Å", "structure": {"cell_A": [[4.313, 0.0, 0.0], [0.0, 4.313, 0.0], [0.0, 0.0, 44.8]], "symbols": "K O U O O O K K O U O O O K K O U O O O K Ta N Ta N Ta N Ta N Ta N Ta N Ta N Ta N Ta N Ta N Ta N Ta N", "substrate_atoms": 21, "positions_from_the_learned_potential_A": [[2.15, 2.16, 6.89], [4.31, 0.01, 6.94], [4.31, 0.0, 8.86], [2.15, 0.0, 8.85], [4.3, 2.16, 8.85], [4.31, 0.0, 10.79], [2.16, 2.16, 10.86], [4.31, 4.31, 13.41], [2.16, 2.16, 13.47], [2.16, 2.16, 15.4], [4.31, 2.16, 15.4], [2.16, 4.31, 15.4], [2.16, 2.16, 17.34], [0.0, 0.0, 17.4], [2.17, 2.15, 19.89], [4.31, 4.31, 20.05], [4.31, 4.3, 21.99], [2.15, 4.3, 22.07], [4.31, 2.15, 22.07], [4.3, 0.02, 24.23], [2.16, 2.13, 23.76], [4.29, 2.3, 37.53], [4.29, 0.14, 37.91], [4.31, 0.16, 35.6], [4.31, 2.31, 35.33], [4.28, 2.31, 33.07], [4.28, 0.15, 33.34], [4.29, 0.22, 31.08], [4.29, 2.39, 30.79], [4.3, 2.39, 28.58], [4.29, 0.24, 28.82], [4.3, 0.07, 26.18], [4.29, 2.21, 26.29], [2.13, 0.14, 37.53], [2.14, 2.3, 37.91], [2.15, 2.31, 35.6], [2.15, 0.16, 35.33], [2.13, 0.15, 33.07], [2.12, 2.31, 33.34], [2.14, 2.22, 31.11], [2.13, 0.05, 30.79], [2.13, 0.07, 28.57], [2.14, 2.21, 28.88], [2.13, 2.31, 26.73], [2.14, 0.16, 26.27]], "relaxed_positions_A": [[2.15, 2.16, 6.89], [4.31, 0.01, 6.94], [4.31, 0.0, 8.86], [2.15, 0.0, 8.85], [4.3, 2.16, 8.85], [4.31, 0.0, 10.79], [2.16, 2.16, 10.86], [4.31, 4.31, 13.41], [2.16, 2.16, 13.47], [2.16, 2.16, 15.4], [4.31, 2.16, 15.4], [2.16, 4.31, 15.4], [2.16, 2.16, 17.34], [0.0, 0.0, 17.4], [2.16, 2.17, 19.94], [4.31, 4.33, 20.06], [4.31, 4.33, 22.01], [2.15, 4.33, 22.06], [4.31, 2.18, 22.06], [4.3, 0.05, 24.2], [2.16, 2.15, 23.75], [4.3, 2.21, 37.55], [4.31, 0.06, 37.92], [4.32, 0.07, 35.61], [4.32, 2.23, 35.34], [4.3, 2.22, 33.09], [4.29, 0.06, 33.36], [4.3, 0.06, 31.13], [4.3, 2.22, 30.78], [4.3, 2.22, 28.51], [4.3, 0.06, 28.87], [4.3, 0.05, 26.17], [4.3, 2.21, 26.16], [2.15, 0.06, 37.55], [2.15, 2.22, 37.92], [2.16, 2.23, 35.61], [2.16, 0.07, 35.34], [2.14, 0.06, 33.09], [2.14, 2.22, 33.36], [2.15, 2.22, 31.14], [2.14, 0.06, 30.78], [2.14, 0.06, 28.51], [2.15, 2.22, 28.89], [2.14, 2.22, 26.73], [2.15, 0.06, 26.16]], "largest_force_eV_per_A": 0.045}, "run_times": ["structure search with the learned potential PET-MAD and D3 (45 atoms): 141 s on 16 vCPUs (AMD EPYC).", "r²SCAN+rVV10 potentials and edges of a bulk crystal in our DFT code (7 atoms): 7 s on 16 vCPUs (AMD EPYC).", "HSE06 band edges of a bulk crystal in our DFT code (7 atoms): 39 s on 16 vCPUs (AMD EPYC).", "r²SCAN+rVV10 relaxation of a slab in our DFT code, 2 runs (21 to 45 atoms): 36 to 3,751 s each on 16 vCPUs (AMD EPYC, Intel Xeon).", "r²SCAN+rVV10 single point of a slab in our DFT code, 2 runs (21 to 45 atoms): 36 to 1,261 s each on 16 vCPUs (AMD EPYC, Intel Xeon).", "r²SCAN+rVV10 relaxation of a slab in our DFT code (24 atoms): 97 s on 16 vCPUs (Intel Xeon).", "r²SCAN+rVV10 single point of a slab in our DFT code (24 atoms): 39 s on 16 vCPUs (Intel Xeon)."]}